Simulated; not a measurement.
{"formula": "Sr6Sb2O11", "space_group": "P1", "property": "band gap", "method": {"name": "HSE06, without phonons or spin–orbit coupling, but for the values that name the coupling", "program": "dft", "known_error": "In our tests on crystals other than halides to which it gave 4 to 6 eV, HSE06 missed 14 measured band gaps by 0.4 eV on average, nearly always too narrow, and 28 edges of absorption by as much, either way."}, "notes": ["The change that spin–orbit coupling makes to the gap is from HSE06 made self-consistent with it.", "Coordinates of k are in the reciprocal axes of the conventional cell."], "structure": {"cell": {"a": 5.948, "b": 5.956, "c": 19.38, "alpha": 90.85, "beta": 97.53, "gamma": 119.75}, "sites": [["Sr", "1a", 0, 0, 0], ["Sr", "1a", 0.0392, 0.9558, 0.1911], ["Sr", "1a", 0.1369, 0.519, 0.6911], ["Sr", "1a", 0.1825, 0.049, 0.374], ["Sr", "1a", 0.2415, 0.5969, 0.8732], ["Sr", "1a", 0.4626, 0.6796, 0.2881], ["Sr", "1a", 0.5185, 0.2337, 0.7873], ["Sr", "1a", 0.5602, 0.7243, 0.4702], ["Sr", "1a", 0.6227, 0.3133, 0.97], ["Sr", "1a", 0.7038, 0.2698, 0.1612], ["Sr", "1a", 0.7927, 0.8704, 0.6611], ["Sr", "1a", 0.905, 0.4214, 0.4997], ["Sb", "1a", 0.2708, 0.6344, 0.0805], ["Sb", "1a", 0.3496, 0.0704, 0.5805], ["Sb", "1a", 0.8173, 0.3566, 0.3305], ["Sb", "1a", 0.881, 0.9134, 0.8306], ["O", "1a", -0.0014, 0.629, 0.2664], ["O", "1a", 0.0463, 0.7874, 0.7669], ["O", "1a", 0.0827, 0.2792, 0.1107], ["O", "1a", 0.1583, 0.4793, 0.3929], ["O", "1a", 0.2342, 0.1501, 0.8846], ["O", "1a", 0.2932, 0.2042, 0.6628], ["O", "1a", 0.3262, 0.4988, 0.9984], ["O", "1a", 0.3493, 0.7383, 0.581], ["O", "1a", 0.405, 0.2559, 0.4988], ["O", "1a", 0.4121, 0.9901, 0.0505], ["O", "1a", 0.4697, 0.236, 0.2685], ["O", "1a", 0.5325, 0.676, 0.7736], ["O", "1a", 0.5325, 0.769, 0.1625], ["O", "1a", 0.6381, 0.0723, 0.3927], ["O", "1a", 0.709, 0.0308, 0.8947], ["O", "1a", 0.7338, 0.239, 0.61], ["O", "1a", 0.7629, 0.6032, 0.3874], ["O", "1a", 0.8433, 0.6369, 0.8935], ["O", "1a", 0.8846, 0.1182, 0.2757], ["O", "1a", 0.9206, 0.1954, 0.77], ["O", "1a", 0.9388, 0.6348, 0.0804], ["O", "1a", 0.9659, 0.8546, 0.5501]], "relaxed_in": "r²SCAN", "starting_structure": "a guess, made by putting other elements into another crystal's structure, and relaxing or resizing it with learned potentials"}, "values": {"band_gap_eV": 4.31, "gap_type": "indirect", "valence_top_at": "zone-boundary point k = (0, 0.5, 0)", "conduction_bottom_at": "Γ", "least_direct_gap_eV": 4.38, "least_direct_gap_at": "Γ", "band_gap_with_spin_orbit_eV": 4.31, "least_direct_gap_with_spin_orbit_eV": 4.38}, "ground_state": {"method": "r²SCAN", "program": "dft", "energy_above_hull_meV_per_atom": 0, "band_gap_eV": 3.29, "band_gap_with_spin_orbit_eV": 3.29, "magnetic_order": "none"}, "run_times": {"this_property": ["HSE06 single point with band energies (38 atoms, 16 k-points, bands at 5 k-points): 56 s on 32 vCPUs (AMD EPYC).", "HSE06 single point with band energies (38 atoms, 9 k-points, bands at 1 k-point): 30 s on 16 vCPUs (AMD EPYC).", "HSE06+SOC single point with band energies (38 atoms, 9 k-points, bands at 1 k-point): 3.0 min on 32 vCPUs (AMD EPYC).", "Together these used 2.2 vCPU-hours."]}}